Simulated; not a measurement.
{"formula": "Ba5Sr2Nb3O15", "space_group": "I4", "property": "band gap", "method": {"name": "HSE06, without phonons or spin–orbit coupling", "program": "dft", "known_error": "We have no test on such magnets, and in our tests on 44 magnetic insulators of 3d metals HSE06 missed the measured gap by 0.7 eV on average."}, "notes": ["The least direct gap is taken within one spin.", "Coordinates of k are in the reciprocal axes of the conventional cell.", "The remaining notes are on the crystal's structure and ground state.", "Without a U, r²SCAN can turn an insulating oxide or halide with moments into a metal.", "r²SCAN can give a metal moments that are too large, or that the real one lacks, and can choose the wrong order."], "caution": "The crystal's structure or ground state is in some doubt; see the notes after the results.", "values": {"band_gap_eV": 0.13, "gap_type": "indirect", "valence_top_at": "Γ", "conduction_bottom_at": "zone-boundary point k = (0.5, 0, 0.5)", "least_direct_gap_eV": 0.2, "least_direct_gap_at": "zone-boundary point k = (0.5, 0, 0.5)", "sizes_of_the_largest_moments_within_atomic_spheres_μB": {"O": 0.31}}, "structure": {"cell": {"a": 13.32, "c": 8.816}, "sites": [["Ba", "4b", 0, 0.5, 0], ["Ba", "8c", 0.1051, 0.2022, 0.4703], ["Ba", "8c", 0.1087, 0.2082, 0.027], ["Sr", "8c", 0.0875, 0.735, 0.7522], ["Nb", "2a", 0, 0, 0.2278], ["Nb", "2a", 0, 0, 0.7223], ["Nb", "8c", 0.0927, 0.6939, 0.2507], ["O", "2a", 0, 0, 0.018], ["O", "2a", 0, 0, 0.5085], ["O", "8c", 0.0428, 0.8591, 0.2569], ["O", "8c", 0.0536, 0.334, 0.2542], ["O", "8c", 0.0576, 0.3751, 0.7499], ["O", "8c", 0.0634, 0.1323, 0.7529], ["O", "8c", 0.0867, 0.7139, 0.0288], ["O", "8c", 0.0897, 0.7103, 0.4759], ["O", "8c", 0.2292, 0.7498, 0.2529]], "relaxed_in": "r²SCAN", "starting_structure": "a guess, made by putting other elements into another crystal's structure, and relaxing or resizing it with learned potentials"}, "ground_state": {"method": "r²SCAN", "program": "dft", "energy_above_hull_meV_per_atom": 28, "band_gap_eV": 0.0, "magnetic_order": "ferromagnetic", "kind_of_order_is_decided_in_this_method": false}, "notes_on_the_results": {"notes": ["Both edges belong to the minority spin.", "The remaining notes are on the crystal's structure and ground state.", "The crystal's relaxation began in space group P1 with 50 atoms in the primitive cell, and ended within 0.03 Å of the higher symmetry of space group I4.", "The magnetic order is undecided, since a rougher run with opposed spins, which are slight within the atomic spheres, ended near or below parallel spins and wasn't followed up.", "The ground state's Fermi level lies about 0.1 eV below a gap of about 4.0 eV, with 2 holes between them for every 50 atoms. A functional without exact exchange, or a high symmetry, can spread out a carrier that the real crystal traps."]}, "run_times": {"this_property": ["HSE06 single point with band energies, 2 runs (50 atoms, 12 k-points, spin-polarised): 5.8 min (bands at 7 k-points) and 5.8 min (bands at 12 k-points) on 32 vCPUs (AMD EPYC).", "PBEsol+U single point (50 atoms, 8 k-points, spin-polarised): 18 s on 16 vCPUs (AMD EPYC).", "HSE06 single point (50 atoms, 12 k-points, spin-polarised): 4.1 min on 32 vCPUs (AMD EPYC).", "Together these used 8.4 vCPU-hours."]}}